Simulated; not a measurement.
{"film": "amorphous In–Si oxide (In:Si = 5:1)", "defect": "an oxygen vacancy", "series": "Oxygen vacancies in amorphous In–Si oxide (In:Si = 5:1), from site to site", "method": "Plane-wave PAW DFT in our DFT code, at the one k-point (¼, ¼, ¼) and at the film's own fixed lattice. r²SCAN found the structures, with the middle of a smooth cutoff at 330 eV in the searches and then at 540 eV. HSE06, DD-PBE0 and HISS are single points at those structures, at 510 eV. DD-PBE0 has 1/ε∞ = 0.274 of exact exchange, by the film's calculated ε∞, and HISS is a double range-separated hybrid. An even number of electrons was relaxed without spin, and then tested for a lower magnetic state in r²SCAN, but in the hybrids only at saddles with a narrow gap. \"HSE06, relaxed\" is no single point, but has each structure converged again in HSE06. At each charge DFT relaxed starting structures about the site, and for a full shell that stayed there a learned potential proposed more. The lowest form at the site was taken, which needn't be the lowest in the cell. Where hops were searched, it then settled, step by step, into any lower minimum that it reaches with its electrons kept, either over less than 0.2 eV or, if that minimum is no hop away, by a way no higher than its lowest hop. Values are for the settled form unless they say otherwise. A vacancy lies at that O site of the perfect film which is left over when all O are matched to those by the least movement, so it can move while trapped electrons stay on some of the same metals. An ionised one often settles at another site, and its main level then includes that move. Annealing, which wasn't done, would let an ionised one find lower sites and the glass close up further about it, and so raise its levels. Where no other start held two electrons, some moved metals or an O by 1 to 3 Å to make room for them, and how fast such a form arises is unknown. A hop moves an O or H by over 1.5 Å to another site, or changes what an H is bonded to. It keeps any trapped electrons at every minimum and saddle on its way, and in r²SCAN has a barrier back of at least 0.15 eV. Its barrier is r²SCAN's highest saddle over the start, with no zero-point energy or correction for images. Where it has several, those within 0.1 eV of that one were tested too, and some lower ones, as where its prefactor is large. Its rate adds the waiting time over any of them that lengthens the wait by a quarter or more in some method. An untested one may still be the slowest. A rate is along that one way, and counts no time in any minimum but the start. A hop's end may fall further. A single hop may be undone, so these aren't the activation energies of diffusion. Climbing-image nudged elastic bands (NEBs) ran towards the likeliest neighbouring minima. A saddle was sought at each hump, and any that converged was relaxed down both sides, until saddles, or NEBs with no hump, joined the two ends, or a few rounds had run. The lowest hops found are given, with each sort of end in turn. Rates are from harmonic transition-state theory with quantum modes and no thermal expansion, times Skodje and Truhlar's tunnelling factor for a parabolic barrier. A prefactor is one saddle's rate divided by exp(−barrier/kT), so it includes the zero-point energy, which the barrier leaves out. Every method's rate has r²SCAN's prefactor, in which any other mode within 15 cm⁻¹ of zero counts as 15. The modes are the whole cell's, at the lower cutoff. Structures and charges are r²SCAN's. A metal counts as bonded to O and to H within 2.65 and 2.45 Å for In and 2.15 and 1.95 Å for Si. A bond to O is broken or made if it passes that by 0.15 Å on both sides. Coordinates are in Å from the O, the vacant site, the H or the middle of two H.", "film's_making": "The film is modelled by 6 cubic and periodic cells of 155 atoms, with no surface and no hydrogen of their own. They're fully oxidised (In at +3, Si at +4), so no cation dopes them, and they have no carriers. A learned potential cooled each from a melt, at 30 K/ps from 1,900 to 700 K, at no pressure. Its cations began mixed at random, and cells so small can't show whether they would separate. r²SCAN relaxed the cells to zero pressure, though a cube keeps a shear stress, mostly of 1 to 2 GPa, and aged them: it put a vacancy (neutral, and +2) or a proton at each O, or a hydride beside each metal atom, relaxed, undid that and relaxed again, and kept forms that were over 0.04 eV lower with no O–O or metal–metal bond. A wider search can still find lower ones. A sputtered or ALD film isn't made so, and its structure may differ.", "known_errors": "A random sample of defects was repeated, across some tens of amorphous oxides of In or Sn with various other cations. At the same structures, 55 r²SCAN barriers differed in VASP by 0.04 eV (root mean square; 5% of their mean). Against the RPA at the same structures, 227 barriers differed by 14% of their mean in r²SCAN, 8% in HSE06, 7% in DD-PBE0 and 18% in HISS (root mean squares). On average r²SCAN's were 7% lower, and HISS's 7% higher. The following tests are of the same methods in amorphous In–Ga–Zn oxides, and not in this film. At 34 sites r²SCAN's search was repeated with twice the effort and another seed. Of their 50 lowest barriers, 37 stayed within 0.05 eV. The rest moved by a median of 24%, and three several-fold, mostly as the defect began in another form. At the full cutoff and with opposite finite differences, 12 hops' r²SCAN prefactors moved by 0.08 of a decade (root mean square; 20%), but the harmonic approximation itself wasn't tested. Converged again in cells eight times as large, in r²SCAN at the lower cutoff, 61 barriers moved by 0.10 eV (root mean square; 12% of their mean), and most where the defect rearranges the film widely. Nine more had saddles whose filled level lay over r²SCAN's conduction edge or within 0.3 eV of it, and at least four of those ionised. Even with their electrons kept at the defect, the nine fell by 25% on average (17% in HSE06 at those structures), and two by over 75%. ", "lab_check": "Nothing that this method gives for defects in this film has been checked against measurements. Against six measured amorphous oxides with Sn or Mg, HSE06's gaps were on average 31% too narrow, and HISS's and DD-PBE0's 12 and 15% off (root mean squares). What follows is of the same method in oxides of In, Ga and Zn alone. We found no measured barrier or rate that is known to be this defect's, so these values are unchecked. Models of films' anneals and transistors' drift that were built on like calculations have missed their tests against measurements.", "cell": {"atoms": "In50 Si10 O95", "side_Å": 12.83, "film's_density_g/cm³": 6.14}, "site": "cell 3, site 82 (In2Si), an O that was chosen at random, apart from its cell's others", "charges": [{"charge": "+2", "start": {"vacant_O_site_in_the_perfect_film": {"its_metals_(and_how_many_O_each_has)": "Si at 1.63 Å (4 O), In at 2.15 Å (5 O), In at 2.44 Å (6 O)", "Bader_charge_e": -1.54, "electron's_potential_energy_over_the_mean_at_O_eV": -0.04}}, "search": "12 relaxations at neighbouring places, 29 NEBs and 31 saddles", "hops": [{"hop": "the vacancy moves", "saddles_on_the_way": 3, "film's_change": {"furthest_move": "O by 2.15 Å", "move_over_0.5_Å": "7 O and 4 In", "bonds_broken": "7 In–O", "bonds_made": "7 In–O"}, "saddle": {"its_unstable_mode_moves_most": "O", "moving_O's_metals": "In at 2.07 Å (5 O), In at 2.16 Å (5 O)", "atoms_within_3.5_Å_of_the_moving_O_xyz": "O 0.00 0.00 0.00; In -0.20 -2.03 -0.35; In -1.94 0.59 0.74; O -2.25 -1.01 -0.75; In -1.13 -0.12 -2.40; O 1.95 1.37 -1.48; O -0.20 2.66 0.88; In 1.73 2.21 0.32; O -1.15 0.84 2.71; O -1.25 1.98 -2.22; O 0.63 -2.89 1.32; O -0.05 -2.06 -2.51; In 1.76 -1.61 2.55", "imaginary_wavenumber_cm⁻¹": 93}, "end": {"metals_about_the_emptied_site": "In4"}, "end_over_the_start_eV": {"r²SCAN": 0.12, "HSE06": 0.34, "DD-PBE0": 0.38, "HISS": 0.57, "HSE06, relaxed": 0.37}, "barrier_eV": {"r²SCAN": 1.41, "HSE06": 1.45, "DD-PBE0": 1.47, "HISS": 1.57, "HSE06, relaxed": 1.48}, "barrier's_range_across_methods": {"eV": 0.16, "percent_of_their_mean": 11}, "zero-point_change_eV": -0.03, "other_saddles_that_slow_it": [{"over_r²SCAN's_highest_eV": {"r²SCAN": -0.01, "HSE06": -0.12, "DD-PBE0": -0.13, "HISS": -0.21}, "imaginary_wavenumber_cm⁻¹": 104, "zero-point_change_eV": 0.01, "prefactor_THz": {"100 °C": 1.5, "250 °C": 1.6, "400 °C": 1.7}}], "rates": {"100 °C": {"prefactor_THz": 22.0, "log10_of_the_rate_per_second": {"r²SCAN": -6.7, "HSE06": -6.4, "DD-PBE0": -6.7, "HISS": -7.9, "HSE06, relaxed": -6.8}, "range_in_decades": 1.5}, "250 °C": {"prefactor_THz": 20.0, "log10_of_the_rate_per_second": {"r²SCAN": -1.3, "HSE06": -1.0, "DD-PBE0": -1.1, "HISS": -1.9, "HSE06, relaxed": -1.2}, "range_in_decades": 0.9}, "400 °C": {"prefactor_THz": 20.0, "log10_of_the_rate_per_second": {"r²SCAN": 1.7, "HSE06": 2.0, "DD-PBE0": 1.9, "HISS": 1.4, "HSE06, relaxed": 1.8}, "range_in_decades": 0.6}}, "notes": ["Its rates count the other saddle given too, while the barrier and the prefactor beside them are those of r²SCAN's highest alone. A height over it is from single points at both saddles, as the search left them, with spin tested only at a narrow gap. Relaxed HSE06 takes HSE06's."]}, {"hop": "the vacancy moves", "saddles_on_the_way": 2, "at_the_highest": "a rearrangement on the way", "film's_change": {"furthest_move": "O by 1.51 Å", "move_over_0.5_Å": "4 O and 2 In", "bonds_broken": "6 In–O", "bonds_made": "4 In–O"}, "saddle": {"its_unstable_mode_moves_most": "In", "moving_O's_metals": "In at 2.08 Å (5 O), In at 2.24 Å (6 O), In at 2.25 Å (4 O), In at 2.31 Å (5 O)", "atoms_within_3.5_Å_of_the_moving_O_xyz": "O 0.00 0.00 0.00; In -1.26 -0.95 -1.36; In 0.94 -1.22 1.62; In -0.23 2.24 -0.01; In 1.87 -0.15 -1.35; O 1.08 1.84 -1.56; O -0.42 -0.01 2.66; O 0.62 -1.76 -2.09; O 2.70 -0.79 0.43; O -0.38 -2.87 0.79; O -2.23 1.94 0.53; In -2.34 0.14 2.14; O -0.89 0.14 -3.27; O 0.76 2.90 1.70; O -3.17 -0.27 -1.34; O -2.72 -1.73 1.25", "imaginary_wavenumber_cm⁻¹": 42}, "end": {"metals_about_the_emptied_site": "In4"}, "end_over_the_start_eV": {"r²SCAN": 0.79, "HSE06": 0.81, "DD-PBE0": 0.82, "HISS": 0.84, "HSE06, relaxed": 0.81}, "barrier_eV": {"r²SCAN": 1.48, "HSE06": 1.53, "DD-PBE0": 1.54, "HISS": 1.61, "HSE06, relaxed": 1.53}, "barrier's_range_across_methods": {"eV": 0.13, "percent_of_their_mean": 9}, "zero-point_change_eV": -0.02, "rates": {"100 °C": {"prefactor_THz": 22.0, "log10_of_the_rate_per_second": {"r²SCAN": -6.7, "HSE06": -7.3, "DD-PBE0": -7.5, "HISS": -8.4, "HSE06, relaxed": -7.3}, "range_in_decades": 1.8}, "250 °C": {"prefactor_THz": 23.0, "log10_of_the_rate_per_second": {"r²SCAN": -0.9, "HSE06": -1.4, "DD-PBE0": -1.5, "HISS": -2.2, "HSE06, relaxed": -1.4}, "range_in_decades": 1.3}, "400 °C": {"prefactor_THz": 23.0, "log10_of_the_rate_per_second": {"r²SCAN": 2.3, "HSE06": 1.9, "DD-PBE0": 1.8, "HISS": 1.3, "HSE06, relaxed": 1.9}, "range_in_decades": 1.0}}}, {"hop": "the vacancy moves", "saddles_on_the_way": 2, "film's_change": {"furthest_move": "O by 1.78 Å", "move_over_0.5_Å": "8 O, 3 In and 1 Si", "bonds_broken": "9 In–O and 1 Si–O", "bonds_made": "7 In–O and 1 Si–O"}, "saddle": {"its_unstable_mode_moves_most": "Si", "moving_O's_metals": "In at 2.03 Å (5 O), In at 2.13 Å (6 O)", "atoms_within_3.5_Å_of_the_moving_O_xyz": "O 0.00 0.00 0.00; In -1.20 -0.32 -1.60; In 0.75 1.97 -0.25; Si 1.14 -0.40 1.86; O 2.08 0.66 1.07; O 0.58 -1.94 1.65; O -1.18 2.59 0.51; O -0.75 -2.54 -1.49; O 0.25 0.35 3.03; In 0.65 -3.10 -0.09; O -3.06 -0.90 -0.70; O 0.13 -0.42 -3.30; O 2.96 -1.17 -1.18; O -2.42 1.37 -2.06", "imaginary_wavenumber_cm⁻¹": 136}, "end": {"metals_about_the_emptied_site": "In3"}, "end_over_the_start_eV": {"r²SCAN": 0.62, "HSE06": 0.63, "DD-PBE0": 0.65, "HISS": 0.7, "HSE06, relaxed": 0.62}, "barrier_eV": {"r²SCAN": 1.73, "HSE06": 1.71, "DD-PBE0": 1.72, "HISS": 1.8, "HSE06, relaxed": 1.7}, "barrier's_range_across_methods": {"eV": 0.1, "percent_of_their_mean": 6}, "zero-point_change_eV": -0.02, "rates": {"100 °C": {"prefactor_THz": 23.0, "log10_of_the_rate_per_second": {"r²SCAN": -10.1, "HSE06": -9.7, "DD-PBE0": -9.9, "HISS": -11.0, "HSE06, relaxed": -9.6}, "range_in_decades": 1.3}, "250 °C": {"prefactor_THz": 21.0, "log10_of_the_rate_per_second": {"r²SCAN": -3.4, "HSE06": -3.1, "DD-PBE0": -3.3, "HISS": -4.0, "HSE06, relaxed": -3.1}, "range_in_decades": 0.9}, "400 °C": {"prefactor_THz": 20.0, "log10_of_the_rate_per_second": {"r²SCAN": 0.3, "HSE06": 0.5, "DD-PBE0": 0.4, "HISS": -0.2, "HSE06, relaxed": 0.6}, "range_in_decades": 0.7}}}]}, {"charge": "0", "start": {"vacant_O_site_in_the_perfect_film": {"its_metals_(and_how_many_O_each_has)": "Si at 1.63 Å (4 O), In at 2.15 Å (5 O), In at 2.44 Å (6 O)", "Bader_charge_e": -1.54, "electron's_potential_energy_over_the_mean_at_O_eV": -0.04}, "trapped_electrons": {"of_the_highest_filled_level": "Si with 3 O has 18% (and gains 0.79 e), In with 3 O has 18% (and gains 0.59 e)", "closest_of_those_metals": "Si–In at 2.67 Å, against 3.45 in the perfect film"}}, "search": "13 relaxations at neighbouring places, 13 NEBs and 19 saddles", "ionising": "It can give electrons to the conduction band. In r²SCAN the lowest such way found has its top 0.29 eV over the start. That is only an upper bound, and has no rate, since the band lies well over its true edge at this k-point.", "hops": "None with a converged saddle and its electrons trapped all the way was found within about 3.5 eV, which doesn't show that there is none.", "notes": ["The search went on past any minimum in which its electrons stayed on the same two metals, or in the same lone pair of a Sn, Sb or Ge, and counted that as its own site."]}], "note_on_the_runs": "A run of rough relaxations has up to four, with the time of all and the steps of the longest.", "run_times": ["rough r²SCAN relaxations of a search, in our DFT code, 7 runs (154 atoms): 97 to 2,161 s each on 4 vCPUs (AMD EPYC, Intel Xeon).", "rough r²SCAN bands, with their saddles and descents, in our DFT code, 42 runs (154 atoms): 343 to 3,865 s each on 4 vCPUs (AMD EPYC, Intel Xeon).", "r²SCAN saddle search and single point, in our DFT code, 4 runs (154 atoms): 249 to 520 s each on 8 vCPUs (AMD EPYC, Intel Xeon).", "single points in HSE06, DD-PBE0, HISS, with the search for lower states, in our DFT code, 6 runs (154 atoms): 624 to 2,319 s each on 16 vCPUs (AMD EPYC, Intel Xeon).", "HSE06 saddle search and single point, in our DFT code, 3 runs (154 atoms): 937 to 1,931 s each on 16 vCPUs (Intel Xeon).", "r²SCAN relaxation and single point, in our DFT code, 3 runs (154 atoms): 189 to 573 s each on 8 vCPUs (AMD EPYC, Intel Xeon).", "HSE06 relaxation and single point, in our DFT code, 3 runs (154 atoms): 314 to 628 s each on 16 vCPUs (AMD EPYC, Intel Xeon).", "the whole cell's rough r²SCAN force constants, by finite differences, in our DFT code, 5 runs (154 atoms): 142 to 165 s each on one H100.", "single points in r²SCAN, HSE06, DD-PBE0, HISS, with the search for lower states, in our DFT code, 2 runs (154 atoms): 38 to 41 s each on one H100."]}